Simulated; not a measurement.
{"property": "nucleation of a metal on a surface: a small cluster, flat against heaped", "metal": "Sb", "atoms": 6, "substrate": "monolayer MoS₂", "series": ["Sb clusters on monolayer MoS₂, by the number of atoms", "Clusters of 6 atoms on monolayer MoS₂, by the metal", "Clusters of 6 Sb atoms, by the substrate"], "slab": "It's one free-standing layer. Its cell has 48 atoms.", "method": "Plane-wave PAW DFT, with a dipole correction, a 2×2 k-mesh and 0.03 eV of Gaussian smearing, from which the energies are extrapolated to none. r²SCAN+rVV10 (cutoff 450 eV) chose the structures. PBEsol (420 eV) and rev-vdW-DF2 (420 eV) relaxed those again wherever they give a value, with no wider search. Each of these has its own lattice constant. HSE06+D3(BJ) (420 eV) gives single points on r²SCAN+rVV10's structures. In the DFT code each final energy had a search for lower electronic states with collinear spins, which doesn't try every magnetic order. There is no spin–orbit, zero-point or thermal term, and no vibrations were calculated. The free atom is in each method's lowest state, which needn't be the real atom's.", "search": "The learned potentials PET-MAD-S v1.6.0 and PET-OMat-S v1.0.0 (with D3) and a third one relaxed 510 random, grown and altered starts, and any that split or came within 4.3 Å of its periodic image was dropped. r²SCAN+rVV10 at 450 eV on a 1×1 k-mesh shifted off Γ began to relax 18 of their low structures, and went on with 7, of which 4 had the full settings. A potential also chose some of the relaxations' steps, but every structure here ends on DFT's own forces (at most 0.06 eV/Å, or 0.08 in the other relaxed methods).", "definitions": "A cluster is heaped if an atom sits on top of others, or stands over 1.2 Å above one and clearly further from the slab, so an upright one counts. Any other is called flat, and can be tilted, puckered or even three-dimensional. Either may be a saddle. One under which a bond of the slab has parted counts apart, as reacted. Reactions, alloying and defects weren't searched for. But for their difference, the energies are of the lower of flat and heaped, and a positive binding is a gain.", "known_errors": "This method missed our own marks against measurements. In r²SCAN+rVV10, dimers' binding on metals had a median error of 47% (0.09 eV; always guessing the measured median gives 34%), too strong in 6 of 14, with the right sign in 10 of 11 changes over 0.1 eV. Lone atoms' binding, nearly all on metals, had a median error of 26% (0.53 eV; always guessing the measured median gives 15%), too strong in 21 of 26, with the right sign in 48 of 62 changes over 0.1 eV. Whether the flat cluster of six is the lower gave the observed wetting in 50 of 59 pairs, and wrongly said 'wets' in 9 and 'does not wet' in 0, while guessing that metals alone are wetted gets 50. No nitride, silica or passivated face was among these. A search of twice the effort from another seed, on 25 random pairs of this sort, ended over 0.1 eV lower for 8 of 129 structures and as much higher for 1 (by at most 1.2 eV, or 11% of that one's binding against free atoms). It found 6 forms that the first hadn't, and missed 3. With a denser mesh (and a metal one layer thicker) or a wider sheet, the binding per atom of 12 clusters of four against free atoms moved by at most 0.09 eV (2%). Heaped less flat moved by at most 0.11 eV (10% of its mean size), but for one case whose new search missed the lowest heap, by 2.0 eV.", "note": "Its flat form's atoms differ in height by 1.1 Å, so that form isn't a level layer.", "energies_eV": {"heaped less flat, for the whole cluster (positive if flat is lower)": {"r²SCAN+rVV10": -1.89, "PBEsol": -1.86, "rev-vdW-DF2": -1.61, "HSE06+D3(BJ)": -1.85}, "binding per atom, against lone adatoms": {"r²SCAN+rVV10": 2.09, "PBEsol": 2.18, "rev-vdW-DF2": 2.03, "HSE06+D3(BJ)": 2.06}, "binding of the last atom, against a lone adatom": {"r²SCAN+rVV10": 2.58, "PBEsol": 2.77, "rev-vdW-DF2": 2.53}, "binding per atom, against free atoms": {"r²SCAN+rVV10": 2.36, "PBEsol": 2.65, "rev-vdW-DF2": 2.53, "HSE06+D3(BJ)": 2.55}, "binding against two clusters, of 4 and 2 atoms": {"r²SCAN+rVV10": 1.35, "PBEsol": 1.47, "rev-vdW-DF2": 1.17, "HSE06+D3(BJ)": 1.51}, "binding against two clusters, of 3 and 3 atoms": {"r²SCAN+rVV10": 2.52, "PBEsol": 2.77, "rev-vdW-DF2": 2.38}}, "agreement_on_the_sign": {"heaped less flat, for the whole cluster (positive if flat is lower)": "all 4 methods agree", "binding per atom, against lone adatoms": "all 4 methods agree"}, "structures_in_r²SCAN+rVV10": {"surface_cell_ang": [[12.69, 0.0], [6.34, 10.99]], "flat": {"shape": "three-dimensional", "raised_atoms": 0, "distances_between_neighbours_ang": [2.66, 2.66, 2.68, 2.95, 2.95, 2.95, 2.96], "each_atom's_nearest_in_the_slab_ang": ["S 3.31", "S 4.37", "S 4.05", "S 3.92", "S 3.45", "S 3.40"], "heights_over_the_clean_slab's_highest_atom_but_H_ang": [2.99, 4.12, 3.84, 3.72, 3.19, 3.13], "largest_move_of_a_slab_atom_but_H_ang": 0.01, "bader_charge_e": 0.25, "atoms'_Hirshfeld_moments_muB": [0.0, 0.0, 0.4, 0.4, -0.3, -0.3], "moment_of_the_cell_muB": 0.0, "highest_filled_and_lowest_empty_level_on_the_mesh_from_the_vacuum_eV": [-5.23, -4.19], "binding_within_the_cluster_lifted_off_and_frozen_eV": 11.19, "binding_of_that_frozen_cluster_to_the_slab_eV": 1.09, "distance_to_its_periodic_image_ang": 6.5, "atoms_from_its_middle_ang": ["Sb -1.23 0.11 -0.51", "Sb 1.20 -0.11 0.62", "Sb -1.04 2.94 0.34", "Sb -1.53 -2.74 0.22", "Sb 1.53 2.68 -0.31", "Sb 1.07 -2.88 -0.37"], "nearest_slab_atoms_ang": ["S -0.30 1.17 -3.50", "S 1.27 -1.58 -3.49", "S 1.28 3.92 -3.51", "S -1.90 -1.58 -3.50", "S -0.31 -4.33 -3.50", "S 2.86 1.17 -3.50"]}, "heaped": {"shape": "three-dimensional", "raised_atoms": 2, "distances_between_neighbours_ang": [2.85, 2.85, 2.87, 2.87, 2.87, 2.87, 2.88, 2.89, 2.89], "each_atom's_nearest_in_the_slab_ang": ["S 3.63", "S 5.98", "S 3.60", "S 3.60", "S 5.93", "S 3.63"], "heights_over_the_clean_slab's_highest_atom_but_H_ang": [3.3, 5.8, 3.32, 3.32, 5.79, 3.3], "largest_move_of_a_slab_atom_but_H_ang": 0.01, "bader_charge_e": 0.18, "atoms'_Hirshfeld_moments_muB": [0.0, 0.0, 0.0, 0.0, 0.0, 0.0], "moment_of_the_cell_muB": 0.0, "highest_filled_and_lowest_empty_level_on_the_mesh_from_the_vacuum_eV": [-5.38, -4.03], "binding_within_the_cluster_lifted_off_and_frozen_eV": 13.29, "binding_of_that_frozen_cluster_to_the_slab_eV": 0.89, "distance_to_its_periodic_image_ang": 8.8, "atoms_from_its_middle_ang": ["Sb -1.43 -1.44 -0.84", "Sb 0.00 1.43 1.67", "Sb 1.43 1.45 -0.82", "Sb -1.43 1.45 -0.82", "Sb 0.00 -1.45 1.65", "Sb 1.43 -1.44 -0.84"], "nearest_slab_atoms_ang": ["S 1.58 0.05 -4.14", "S -1.59 0.05 -4.14", "S 0.00 -2.70 -4.15", "S 0.00 2.81 -4.15", "S 3.17 -2.70 -4.14", "S -3.18 -2.70 -4.14", "S 3.17 2.80 -4.14", "S -3.17 2.80 -4.14"]}}, "states_in_HSE06+D3(BJ)": {"flat": {"moment_of_the_cell_muB": 0.0, "highest_filled_and_lowest_empty_level_on_the_mesh_from_the_vacuum_eV": [-5.36, -4.02]}, "heaped": {"moment_of_the_cell_muB": 0.0, "highest_filled_and_lowest_empty_level_on_the_mesh_from_the_vacuum_eV": [-5.56, -3.9]}, "clean slab": {"band_edges_from_the_vacuum_on_a_3x3_mesh_through_Gamma_eV": [-6.38, -4.23]}, "D3's_part_of_heaped_less_flat_which_can_jump_with_coordination_eV": 0.37}, "lone_adatom": {"binding_against_the_free_atom_eV": {"r²SCAN+rVV10": 0.28, "PBEsol": 0.47, "rev-vdW-DF2": 0.5, "HSE06+D3(BJ)": 0.49}, "in_r²SCAN+rVV10": {"each_atom's_nearest_in_the_slab_ang": ["S 2.39"], "heights_over_the_clean_slab's_highest_atom_but_H_ang": [2.38], "largest_move_of_a_slab_atom_but_H_ang": 0.04, "bader_charge_e": 0.29, "atoms'_Hirshfeld_moments_muB": [0.9], "moment_of_the_cell_muB": 1.0, "highest_filled_and_lowest_empty_level_on_the_mesh_from_the_vacuum_eV": [-4.85, -4.39]}}, "free_atom's_unpaired_electrons": {"r²SCAN+rVV10": 3.0, "PBEsol": 3.0, "rev-vdW-DF2": 3.0, "HSE06+D3(BJ)": 3.0}, "clean_slab_in_r²SCAN+rVV10": {"band_edges_from_the_vacuum_on_a_3x3_mesh_through_Gamma_eV": [-6.16, -4.39]}, "other_runs": "Those of the lone adatom, the clean slab and the other references are in this pair's record of two atoms, and each smaller cluster's in its own.", "run_times": ["relaxations with a learned potential, and not DFT, 5 runs (54 atoms): 1 to 24 s each on one shared H100.", "search for a cluster's structures on the learned potential PET-MAD-S v1.6.0 (54 atoms): 371 s on 8 vCPUs (AMD EPYC).", "search for a cluster's structures on the learned potential PET-OMat-S v1.0.0 (54 atoms): 354 s on 8 vCPUs (AMD EPYC).", "r²SCAN+rVV10 points of a first look at a cluster, in the DFT code, 8 runs (54 atoms): 65 to 314 s each on 8 vCPUs (AMD EPYC, AMD EPYC 9755, Intel Xeon).", "r²SCAN+rVV10 points of a first look at a cluster (first steps chosen on PET-MAD-S v1.6.0, corrected to them), in the DFT code, 6 runs (54 atoms): 73 to 204 s each on 8 vCPUs (AMD EPYC, Intel Xeon).", "r²SCAN+rVV10 points of a first look at a cluster (first steps chosen on PET-OMat-S v1.0.0, corrected to them), in the DFT code, 4 runs (54 atoms): 61 to 225 s each on 8 vCPUs (AMD EPYC, AMD EPYC 9755).", "r²SCAN+rVV10 points that relax a cluster, in the DFT code, 2 runs (54 atoms): 125 to 165 s each on 8 vCPUs (AMD EPYC 9755).", "r²SCAN+rVV10 points that relax a cluster (first steps chosen on PET-MAD-S v1.6.0, corrected to them), in the DFT code (54 atoms): 205 s on 8 vCPUs (AMD EPYC 9755).", "r²SCAN+rVV10 points that relax a cluster, with the search for lower states, in the DFT code, 3 runs (54 atoms): 260 to 622 s each on 16 vCPUs (AMD EPYC, Intel Xeon 6975P-C).", "r²SCAN+rVV10 points that relax a cluster, with the search for lower states (first steps chosen on PET-MAD-S v1.6.0, corrected to them), in the DFT code (54 atoms): 175 s on 16 vCPUs (AMD EPYC).", "PBEsol points that relax a cluster, with the search for lower states, in the DFT code, 2 runs (54 atoms): 65 to 229 s each on 16 vCPUs (AMD EPYC 9755, Intel Xeon 6975P-C).", "rev-vdW-DF2 points that relax a cluster, with the search for lower states, in the DFT code, 2 runs (54 atoms): 115 to 185 s each on 16 vCPUs (Intel Xeon 6975P-C).", "HSE06+D3(BJ) single point of a cluster on its slab, with the search for lower states, in the DFT code, 2 runs (54 atoms): 1,344 to 2,671 s each on 32 vCPUs (Intel Xeon).", "r²SCAN+rVV10 single points of a cluster lifted off its slab, with the search for lower states, in the DFT code, 2 runs (6 atoms): 85 to 290 s each on 8 vCPUs (AMD EPYC 9755)."]}